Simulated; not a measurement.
{"material": "Cmcm V₂B₃(111) on Pnma Ca₂Ge(001)", "family": "metals on semiconductors and insulators", "design": {"substrate": "Ca2Ge", "film": "V2B3", "fit": 1}, "method": "One abrupt interface between two stoichiometric slabs in vacuum, at 0 K, with the film strained to the substrate. Indices are on the axes of each space group's standard setting. Each crystal was relaxed beforehand in r²SCAN+rVV10 in VASP. The learned potential PET-MAD ranked its faces and endings, and with D3 chose the arrangement, and but for magnetic metals and some other magnets set the film's thinning and inner displacements and each slab's far face, which DFT holds as they are. r²SCAN+rVV10 in our DFT code (PAW, 480 eV, dipole correction) relaxed up to 6 Å on each side of the interface, and the same atoms of each slab alone, for up to three pairs of endings. The values are those of the pair with the highest work of separation less the cost of its two cuts, which is the potential's less what the bare slabs gain in DFT. Band edges are those of the unstrained bulk crystals in HSE06, plus any spin–orbit shift from r²SCAN in VASP, lined up by the atoms' potentials in each slab's middle, and followed to the interface along any field there.", "check_against_measurements": {"summary": "The barriers were compared with published measurements on 249 pairs, whatever face was measured and with a pair's two barriers related by its measured gap, and were 0.45 eV off for electrons and 0.53 for holes (root mean square), with the largest misses on wide gaps. Their differences between two substrates under one metal beat predicting none, though for electrons only narrowly without the gaps of over 5 eV, but those between two metals on one substrate didn't: they were 0.44 eV off against 0.38, though 70% of those measured at 0.2 eV or more had the right sign. The works were compared with those of 62 pairs, mostly from liquid drops on ceramics or glass and then raised by 28% (the median by which the solid metals' calculated surface energies exceed their liquids' measured surface tensions), and were 0.76 J/m² too high on average, most of all on nitrides, SiC and diamond, and their differences were worse than predicting none (1.04 against 0.54 J/m²). The dipole is unchecked. Where two metals' barriers were calculated to differ by 0.65 eV or more, the measured difference was typically a third of that, so a ranking of metals is the calculation's, and may not hold in real contacts. The 25 electron barriers that were calculated at 0.6 eV or less, with 1.5 eV or more for holes, were 0.5 eV too low on average. About a fifth of the library was added after this comparison: most of its magnets, ordered alloys and semimetals, every crystal of over 24 atoms, and those with Pr, Nd or a noble gas. Eleven electron barriers with those metals, seven of them Cr's, were then 0.77 eV off, or 0.43 without Cr on BN, which was 2.2 eV too low. Three more were stopped unfinished.", "properties": {"electron barrier": {"bar": "missed, with an error in a change of substrate of 0.63 eV, against a bar of 0.40 and 1.31 for predicting no change", "least_change_taken_as_resolved": "0.65 eV"}, "hole barrier": {"bar": "missed, with an error in a change of substrate of 0.80 eV, against a bar of 0.40 and 1.71 for predicting no change", "least_change_taken_as_resolved": "0.8 eV"}}, "failed": {"a barrier's change between two metals on one substrate": "an error of 0.44 eV, against a bar of 0.40 and 0.38 for predicting no change", "work of separation": "an error in a change of 1.04 J/m², against a bar of 0.45 and 0.54 for predicting no change"}}, "known_limit": "Against measurements of liquid metals on crystals with a gap, this method's works of separation did worse than predicting no change. They are those of ideal, clean faces, and can be many times the measured ones, above all on diamond, SiC and nitrides.", "warnings": ["Nothing tests how far the two crystals would react in time, or whether this interface could be grown. Other faces, endings or oxygen contents can give very different values."], "caution": "Some of these results are doubtful; see the notes after them.", "substrate": {"formula": "Ca2Ge", "space_group": "Pnma", "lattice_lengths_A": [7.615, 4.823, 8.999], "face": "(001)", "cells_in_the_ending": 1, "outer_planes_before_relaxing": "Ca, CaGe at 0.8 Å, CaGe at 2.4 Å", "on_the_relaxed_bare_face": "each element's outermost atom lies at a depth of 0.0 Å for Ca and 0.7 Å for Ge", "hse06_gap_eV": 0.69, "r2scan_rvv10_gap_without_spin_orbit_coupling_eV": 0.56, "spin_orbit_coupling_included": true, "bare_ionisation_energy_eV": 2.72, "bare_electron_affinity_eV": 2.03}, "film": {"formula": "V2B3", "space_group": "Cmcm", "lattice_lengths_A": [3.02, 18.328, 2.968], "face": "(111)", "cells_in_the_ending": 1, "outer_planes_before_relaxing": "V₂B, B at 0.3 Å, VB₂ at 0.8 Å, VB₂ at 1.6 Å", "on_the_relaxed_bare_face": "each element's outermost atom lies at a depth of 0.0 Å for B and 0.1 Å for V", "note": "The lattice lengths are the unstrained crystal's, and the bare levels the strained film's.", "bare_work_function_eV": 4.73}, "fit": "3 cells of V₂B₃(111) on 3 of Ca₂Ge(001), with [1-10] along [1-10], in 110.2 Å² and 240 atoms; the film is strained by −2.4% and −3.7% in the plane and +1.1% along its normal", "values": {"electron_barrier_eV": 0.71, "hole_barrier_eV": -0.01, "work_of_separation_J_per_m2": 1.91, "shortest_distance_across_A": 2.21, "interface_dipole_eV": 2.0}, "standard_errors": {"work_of_separation_J_per_m2": 0.02, "electron_barrier_eV": 0.22, "hole_barrier_eV": 0.22, "interface_dipole_eV": 0.21, "shortest_distance_across_A": 0.04}, "definitions": {"electron_barrier_eV": "The substrate's conduction edge less the Fermi level.", "hole_barrier_eV": "The Fermi level less the substrate's valence edge.", "work_of_separation_J_per_m2": "The energy to part the interface into two relaxed slabs, with the film still strained.", "shortest_distance_across_A": "The shortest distance between an atom of the substrate and one of the film.", "interface_dipole_eV": "How far joining raises the film's levels against the substrate's, from where a common vacuum level puts them.", "standard_errors": "Rough allowances for tied endings, a field in a slab, charge in r²SCAN's bands or a semimetal's gap on the k-mesh. They aren't statistical, and leave out the method's own error."}, "search": ["the learned potential PET-MAD, with D3's dispersion, relaxed 48 placings of 3 pairs of endings, and has a work of separation of 2.13 J/m² for this one", "Ca₂Ge ends, before relaxing and in one cell of its face, in Ca, CaGe at 0.8 Å, CaGe at 2.4 Å", "V₂B₃ ends, before relaxing and in one cell of its face, in V₂B, B at 0.3 Å, VB₂ at 0.8 Å, VB₂ at 1.6 Å"], "other_endings": ["in the same DFT with V₂B₃ ending in VB₂, V₂B at 0.7 Å, B at 0.9 Å, VB₂ at 1.4 Å, which ranks 0.06 J/m² behind: electron barrier 0.53 eV, hole barrier 0.16 eV, dipole +2.14 eV and work of separation 1.87 J/m², with a bare work function of 4.70 eV for V₂B₃ and B–Ge nearest across (its joined cell's furthest atom, of Ca, moved 1.78 Å; less sure, for a rearranged joined cell)", "in the same DFT with V₂B₃ ending in VB₂, VB₂ at 0.9 Å, V₂B at 1.5 Å, B at 1.7 Å, which ranks 0.26 J/m² behind: electron barrier 0.64 eV, hole barrier 0.05 eV, dipole +1.99 eV and work of separation 1.64 J/m², with a bare work function of 4.66 eV for V₂B₃ and B–Ge nearest across (its joined cell's furthest atom, of Ca, moved 1.02 Å; less sure, for charge in r²SCAN's own bands)", "another pair of endings ties with the first, in this ranking or in the potential's alone, so its values could have come first"], "bonding": "shortest distance across 2.21 Å (B–Ge, the film's atom first); contacts within 1.17 times their covalent radii and 0.7 Å of both atoms' shortest: B–Ge 1.8 per nm² at 2.21–2.25 Å, V–Ge 3.6 per nm² at 2.48–2.87 Å, B–Ca 13.6 per nm² at 2.59–2.94 Å, V–Ca 10.0 per nm² at 2.84–3.12 Å", "structure": {"cell_A": [[4.823, 7.615, 0.0], [-9.646, 7.615, 0.0], [0.0, 0.0, 46.08]], "symbols": "Ca Ge Ca Ca Ge Ca Ca Ge Ca Ca Ge Ca Ca Ge Ca Ca Ge Ca Ca Ge Ca Ca Ge Ca Ca Ge Ca Ca Ge Ca Ca Ge Ca Ca Ge Ca Ca Ge Ca Ca Ge Ca Ca Ge Ca Ca Ge Ca Ca Ge Ca Ca Ge Ca Ca Ge Ca Ca Ge Ca Ca Ge Ca Ca Ge Ca Ca Ge Ca Ca Ge Ca Ca Ge Ca Ca Ge Ca Ca Ge Ca Ca Ge Ca Ca Ge Ca Ca Ge Ca B V B B V B B V V B B V B B V B B V V B B V B B V B B V V B B V B B V B B V V B B V B B V B B V V B B V B B V B B V V B B V B B V B B V V B B V B B V B B V V B B V B B V B B V V B B V B B V B B V V B B V B B V B B V V B B V B B V B B V V B B V B B V B B V V B B V B B V B B V V B B V B B V B B V V B", "substrate_atoms": 90, "positions_from_the_learned_potential_A": [[-1.21, 11.15, 6.7], [-3.62, 9.57, 7.36], [-3.63, 14.23, 7.36], [-1.21, 8.7, 8.86], [-6.04, 5.69, 8.98], [-3.62, 11.32, 9.75], [-8.44, 7.52, 11.03], [-1.21, 9.55, 11.71], [-6.03, 4.98, 11.95], [-3.62, 10.25, 13.32], [-3.62, 13.3, 13.56], [-1.21, 7.76, 14.24], [-1.21, 11.56, 15.53], [-3.62, 9.49, 16.21], [-3.62, 14.06, 16.45], [-1.21, 8.79, 17.82], [-6.03, 5.74, 18.06], [-3.62, 11.28, 18.74], [-8.44, 7.47, 20.03], [-1.21, 9.55, 20.71], [-6.03, 4.98, 20.95], [-3.62, 10.25, 22.32], [-3.62, 13.3, 22.56], [-1.22, 7.76, 23.26], [-1.2, 11.61, 24.44], [-3.65, 9.34, 25.16], [-7.38, 7.61, 27.33], [-0.99, 8.95, 26.82], [-5.78, 5.2, 27.4], [-3.87, 11.66, 26.89], [-6.03, 11.15, 6.7], [1.2, 1.95, 7.36], [1.2, 6.62, 7.36], [-6.03, 8.7, 8.86], [-6.04, 13.31, 8.98], [1.2, 3.7, 9.75], [1.21, 7.52, 11.03], [-6.03, 9.55, 11.71], [-6.03, 12.6, 11.95], [1.21, 2.63, 13.32], [1.21, 5.68, 13.56], [-6.03, 7.76, 14.24], [-6.03, 11.56, 15.53], [-8.44, 9.49, 16.21], [1.21, 6.44, 16.45], [-6.03, 8.79, 17.82], [3.62, 5.74, 18.06], [1.21, 3.67, 18.74], [1.21, 7.47, 20.03], [-6.03, 9.55, 20.71], [-6.03, 12.6, 20.95], [1.21, 2.63, 22.32], [1.21, 5.68, 22.56], [-6.2, 7.77, 23.38], [-6.22, 11.39, 24.53], [1.17, 1.86, 25.19], [1.21, 6.56, 25.42], [-3.94, 7.97, 28.23], [3.17, 5.7, 27.45], [1.21, 3.65, 27.87], [-1.21, 3.53, 6.7], [1.2, 9.57, 7.36], [-3.63, 6.62, 7.36], [-1.21, 1.08, 8.86], [-1.21, 5.69, 8.98], [-3.62, 3.7, 9.75], [-3.61, 7.52, 11.03], [-1.21, 1.93, 11.71], [-1.21, 4.98, 11.95], [1.21, 10.25, 13.32], [-3.62, 5.68, 13.56], [3.62, 7.76, 14.24], [-1.21, 3.95, 15.53], [1.21, 9.49, 16.21], [-3.62, 6.44, 16.45], [-1.21, 1.17, 17.82], [-1.21, 5.74, 18.06], [-3.62, 3.67, 18.74], [-3.62, 7.47, 20.03], [-1.21, 1.93, 20.71], [-1.21, 4.98, 20.95], [1.21, 10.25, 22.32], [-3.62, 5.68, 22.56], [3.81, 7.75, 23.31], [-1.07, 3.95, 24.45], [1.35, 9.55, 25.1], [-3.56, 6.41, 25.35], [-1.21, 1.2, 26.89], [-1.12, 5.92, 26.95], [-3.2, 3.92, 27.5], [2.14, 3.7, 39.38], [-5.46, 10.71, 39.1], [3.14, 4.98, 39.16], [-6.78, 7.33, 38.61], [-7.87, 9.34, 38.4], [-5.79, 8.65, 38.65], [-3.58, 11.37, 38.13], [-4.82, 13.09, 37.89], [4.23, 7.99, 37.68], [-8.24, 7.21, 37.79], [-6.05, 9.81, 37.26], [2.5, 4.13, 37.11], [-4.99, 11.13, 37.05], [-8.5, 8.41, 36.5], [-6.36, 7.81, 36.36], [-7.44, 9.72, 36.29], [-5.31, 12.37, 35.89], [-3.29, 11.61, 35.82], [-3.9, 14.1, 35.62], [-0.28, 0.64, 35.54], [1.87, 3.28, 35.13], [-5.65, 10.27, 35.02], [-6.73, 12.2, 34.93], [-7.0, 6.95, 34.38], [-8.08, 8.86, 34.28], [-5.95, 8.25, 34.18], [-3.81, 10.9, 33.78], [-5.02, 12.66, 33.7], [4.02, 7.54, 33.51], [-8.43, 6.77, 33.44], [-6.29, 9.42, 33.01], [2.27, 3.72, 32.92], [-5.24, 10.72, 32.81], [-8.73, 8.02, 32.27], [-6.58, 7.4, 32.16], [-7.68, 9.32, 32.05], [-5.56, 11.95, 31.65], [-3.53, 11.19, 31.59], [-4.13, 13.68, 31.42], [4.3, 7.86, 31.33], [1.64, 2.84, 30.78], [-5.86, 9.85, 30.85], [-6.97, 11.75, 30.59], [-7.22, 6.58, 30.05], [-8.36, 8.42, 30.17], [-6.21, 7.9, 29.89], [-4.02, 10.5, 29.5], [-5.21, 12.25, 29.52], [3.82, 7.11, 29.37], [-3.87, 13.96, 29.26], [-4.29, 8.78, 39.38], [-2.24, 8.18, 39.1], [-3.29, 10.06, 39.16], [-3.57, 4.79, 38.61], [-4.65, 6.8, 38.4], [-2.57, 6.11, 38.65], [-0.36, 8.83, 38.13], [-1.61, 10.55, 37.89], [-2.2, 13.07, 37.68], [-5.02, 4.67, 37.79], [-2.83, 7.27, 37.26], [-3.93, 9.21, 37.11], [-1.78, 8.59, 37.05], [-5.28, 5.88, 36.5], [-3.14, 5.27, 36.36], [-4.23, 7.18, 36.29], [-2.09, 9.83, 35.89], [-0.08, 9.07, 35.82], [-0.68, 11.56, 35.62], [-6.71, 5.72, 35.54], [-4.56, 8.36, 35.13], [-2.43, 7.73, 35.02], [-3.52, 9.66, 34.93], [-3.79, 4.41, 34.38], [-4.87, 6.33, 34.28], [-2.73, 5.71, 34.18], [-0.59, 8.36, 33.78], [-1.8, 10.13, 33.71], [-2.4, 12.62, 33.5], [-5.22, 4.24, 33.43], [-3.08, 6.88, 33.02], [-4.16, 8.8, 32.92], [-2.02, 8.18, 32.83], [-5.51, 5.48, 32.26], [-3.38, 4.86, 32.18], [-4.46, 6.78, 32.05], [-2.34, 9.41, 31.69], [-0.3, 8.63, 31.59], [-0.91, 11.15, 31.39], [-2.11, 12.94, 31.31], [-4.79, 7.92, 30.8], [-2.65, 7.31, 30.9], [-3.75, 9.22, 30.62], [-3.98, 4.0, 30.01], [-5.12, 5.88, 30.09], [-2.99, 5.35, 29.92], [-0.92, 7.95, 29.5], [-1.98, 9.76, 29.63], [-2.6, 12.21, 29.36], [-0.6, 11.38, 29.07], [-1.08, 6.24, 39.38], [0.97, 5.64, 39.1], [-0.07, 7.52, 39.16], [-0.35, 2.25, 38.61], [-1.44, 4.26, 38.4], [0.64, 3.57, 38.65], [2.85, 6.29, 38.13], [1.61, 8.02, 37.89], [1.01, 10.53, 37.68], [-1.81, 2.13, 37.79], [0.38, 4.73, 37.26], [-0.71, 6.67, 37.11], [1.44, 6.05, 37.05], [-2.07, 3.34, 36.5], [0.07, 2.73, 36.36], [-1.01, 4.64, 36.29], [1.12, 7.29, 35.89], [3.14, 6.53, 35.82], [2.53, 9.02, 35.62], [-3.49, 3.18, 35.54], [-1.35, 5.82, 35.13], [0.78, 5.19, 35.02], [-0.3, 7.12, 34.93], [-0.57, 1.87, 34.38], [-1.65, 3.79, 34.28], [0.48, 3.17, 34.18], [2.62, 5.82, 33.77], [1.41, 7.58, 33.69], [0.81, 10.08, 33.51], [-2.01, 1.69, 33.44], [0.14, 4.35, 33.02], [-0.94, 6.26, 32.92], [1.19, 5.65, 32.8], [-2.29, 2.93, 32.27], [-0.16, 2.32, 32.19], [-1.25, 4.25, 32.06], [0.88, 6.86, 31.6], [2.91, 6.11, 31.56], [2.3, 8.59, 31.4], [1.09, 10.41, 31.33], [-1.58, 5.39, 30.8], [0.56, 4.76, 30.88], [-0.54, 6.67, 30.57], [-0.79, 1.48, 29.97], [-1.89, 3.34, 30.19], [0.18, 2.8, 30.0], [2.37, 5.39, 29.5], [1.17, 7.1, 29.34], [0.56, 9.58, 29.45], [2.52, 8.9, 29.24]], "relaxed_positions_A": [[-1.21, 11.15, 6.7], [-3.62, 9.57, 7.36], [-3.63, 14.23, 7.36], [-1.21, 8.7, 8.86], [-6.04, 5.69, 8.98], [-3.62, 11.32, 9.75], [-8.44, 7.52, 11.03], [-1.21, 9.55, 11.71], [-6.03, 4.98, 11.95], [-3.62, 10.25, 13.32], [-3.62, 13.3, 13.56], [-1.21, 7.76, 14.24], [-1.21, 11.56, 15.53], [-3.62, 9.49, 16.21], [-3.62, 14.06, 16.45], [-1.21, 8.79, 17.82], [-6.03, 5.74, 18.06], [-3.62, 11.28, 18.74], [-8.44, 7.47, 20.03], [-1.21, 9.55, 20.71], [-6.03, 4.98, 20.95], [-3.62, 10.25, 22.32], [-3.62, 13.3, 22.56], [-1.23, 7.78, 23.24], [-1.21, 11.65, 24.4], [-3.64, 9.38, 25.17], [-7.34, 7.69, 27.34], [-1.01, 9.08, 26.81], [-5.77, 5.21, 27.4], [-3.86, 11.72, 26.87], [-6.03, 11.15, 6.7], [1.2, 1.95, 7.36], [1.2, 6.62, 7.36], [-6.03, 8.7, 8.86], [-6.04, 13.31, 8.98], [1.2, 3.7, 9.75], [1.21, 7.52, 11.03], [-6.03, 9.55, 11.71], [-6.03, 12.6, 11.95], [1.21, 2.63, 13.32], [1.21, 5.68, 13.56], [-6.03, 7.76, 14.24], [-6.03, 11.56, 15.53], [-8.44, 9.49, 16.21], [1.21, 6.44, 16.45], [-6.03, 8.79, 17.82], [3.62, 5.74, 18.06], [1.21, 3.67, 18.74], [1.21, 7.47, 20.03], [-6.03, 9.55, 20.71], [-6.03, 12.6, 20.95], [1.21, 2.63, 22.32], [1.21, 5.68, 22.56], [-6.22, 7.79, 23.38], [-6.24, 11.41, 24.54], [1.14, 1.87, 25.18], [1.2, 6.62, 25.39], [-3.9, 7.96, 28.18], [3.15, 5.69, 27.46], [1.03, 3.75, 27.76], [-1.21, 3.53, 6.7], [1.2, 9.57, 7.36], [-3.63, 6.62, 7.36], [-1.21, 1.08, 8.86], [-1.21, 5.69, 8.98], [-3.62, 3.7, 9.75], [-3.61, 7.52, 11.03], [-1.21, 1.93, 11.71], [-1.21, 4.98, 11.95], [1.21, 10.25, 13.32], [-3.62, 5.68, 13.56], [3.62, 7.76, 14.24], [-1.21, 3.95, 15.53], [1.21, 9.49, 16.21], [-3.62, 6.44, 16.45], [-1.21, 1.17, 17.82], [-1.21, 5.74, 18.06], [-3.62, 3.67, 18.74], [-3.62, 7.47, 20.03], [-1.21, 1.93, 20.71], [-1.21, 4.98, 20.95], [1.21, 10.25, 22.32], [-3.62, 5.68, 22.56], [3.84, 7.75, 23.3], [-1.06, 3.98, 24.45], [1.37, 9.6, 25.13], [-3.57, 6.45, 25.32], [-1.21, 1.14, 26.88], [-1.13, 6.04, 26.98], [-3.15, 3.96, 27.47], [2.14, 3.69, 39.41], [-5.45, 10.7, 39.14], [3.15, 4.97, 39.2], [-6.77, 7.32, 38.64], [-7.86, 9.33, 38.43], [-5.78, 8.64, 38.68], [-3.57, 11.36, 38.17], [-4.81, 13.08, 37.92], [4.24, 7.98, 37.71], [-8.23, 7.2, 37.83], [-6.04, 9.8, 37.29], [2.51, 4.12, 37.14], [-4.99, 11.12, 37.08], [-8.49, 8.41, 36.54], [-6.35, 7.8, 36.4], [-7.44, 9.71, 36.33], [-5.3, 12.36, 35.93], [-3.28, 11.6, 35.85], [-3.89, 14.09, 35.66], [-0.27, 0.63, 35.58], [1.87, 3.27, 35.16], [-5.64, 10.26, 35.06], [-6.72, 12.19, 34.96], [-6.99, 6.94, 34.42], [-8.07, 8.86, 34.31], [-5.94, 8.24, 34.21], [-3.8, 10.89, 33.8], [-5.0, 12.66, 33.73], [4.03, 7.53, 33.54], [-8.43, 6.77, 33.46], [-6.28, 9.41, 33.03], [2.28, 3.71, 32.94], [-5.24, 10.71, 32.84], [-8.72, 8.01, 32.29], [-6.58, 7.39, 32.18], [-7.68, 9.32, 32.08], [-5.54, 11.94, 31.66], [-3.51, 11.19, 31.63], [-4.13, 13.67, 31.43], [4.3, 7.85, 31.35], [1.65, 2.84, 30.79], [-5.85, 9.85, 30.84], [-6.96, 11.73, 30.61], [-7.22, 6.57, 30.05], [-8.37, 8.41, 30.19], [-6.21, 7.89, 29.93], [-4.02, 10.51, 29.51], [-5.22, 12.25, 29.51], [3.8, 7.09, 29.39], [-3.88, 13.95, 29.25], [-4.29, 8.77, 39.41], [-2.24, 8.17, 39.14], [-3.28, 10.05, 39.2], [-3.56, 4.78, 38.64], [-4.64, 6.79, 38.43], [-2.57, 6.1, 38.68], [-0.36, 8.82, 38.17], [-1.6, 10.55, 37.92], [-2.19, 13.06, 37.71], [-5.02, 4.66, 37.83], [-2.83, 7.26, 37.29], [-3.92, 9.2, 37.14], [-1.77, 8.58, 37.08], [-5.27, 5.87, 36.54], [-3.14, 5.26, 36.4], [-4.22, 7.17, 36.33], [-2.09, 9.82, 35.93], [-0.07, 9.06, 35.85], [-0.68, 11.55, 35.66], [-6.7, 5.71, 35.58], [-4.56, 8.35, 35.16], [-2.43, 7.72, 35.06], [-3.51, 9.65, 34.96], [-3.78, 4.4, 34.42], [-4.86, 6.32, 34.31], [-2.73, 5.7, 34.21], [-0.58, 8.35, 33.8], [-1.78, 10.12, 33.73], [-2.4, 12.61, 33.53], [-5.21, 4.23, 33.46], [-3.07, 6.87, 33.04], [-4.15, 8.79, 32.94], [-2.01, 8.17, 32.85], [-5.5, 5.47, 32.28], [-3.37, 4.85, 32.19], [-4.46, 6.78, 32.07], [-2.33, 9.41, 31.71], [-0.28, 8.63, 31.6], [-0.92, 11.14, 31.39], [-2.12, 12.94, 31.34], [-4.78, 7.92, 30.8], [-2.63, 7.3, 30.91], [-3.74, 9.22, 30.63], [-3.98, 4.0, 30.0], [-5.13, 5.88, 30.11], [-2.99, 5.35, 29.93], [-0.92, 7.93, 29.47], [-1.96, 9.76, 29.64], [-2.61, 12.2, 29.38], [-0.6, 11.38, 29.04], [-1.07, 6.23, 39.41], [0.98, 5.63, 39.14], [-0.07, 7.51, 39.2], [-0.34, 2.25, 38.64], [-1.43, 4.26, 38.43], [0.65, 3.56, 38.68], [2.86, 6.28, 38.17], [1.62, 8.01, 37.92], [1.02, 10.52, 37.71], [-1.8, 2.12, 37.83], [0.39, 4.72, 37.29], [-0.7, 6.66, 37.14], [1.44, 6.05, 37.08], [-2.06, 3.33, 36.54], [0.08, 2.72, 36.4], [-1.01, 4.64, 36.33], [1.13, 7.29, 35.93], [3.15, 6.52, 35.85], [2.54, 9.01, 35.66], [-3.49, 3.17, 35.58], [-1.34, 5.81, 35.16], [0.79, 5.19, 35.06], [-0.29, 7.11, 34.96], [-0.56, 1.86, 34.42], [-1.64, 3.78, 34.31], [0.49, 3.16, 34.21], [2.63, 5.81, 33.79], [1.43, 7.58, 33.72], [0.81, 10.07, 33.54], [-2.0, 1.69, 33.47], [0.15, 4.33, 33.03], [-0.93, 6.26, 32.94], [1.2, 5.64, 32.82], [-2.29, 2.93, 32.3], [-0.16, 2.31, 32.2], [-1.25, 4.25, 32.08], [0.89, 6.86, 31.61], [2.91, 6.1, 31.57], [2.29, 8.59, 31.43], [1.09, 10.41, 31.35], [-1.57, 5.39, 30.79], [0.56, 4.75, 30.89], [-0.53, 6.67, 30.57], [-0.8, 1.47, 29.97], [-1.9, 3.34, 30.21], [0.19, 2.78, 30.0], [2.34, 5.37, 29.53], [1.17, 7.1, 29.34], [0.56, 9.58, 29.45], [2.51, 8.88, 29.25]], "largest_force_eV_per_A": 0.019}, "notes_on_the_results": {"warnings": ["The Fermi level has reached r²SCAN's own valence band, whose carriers hold it back, so the barriers are less sure. The edges are read just behind the relaxed atoms.", "A negative barrier's size isn't reliable, since the edges were corrected after the charge had settled, and the k-mesh misses the band's extremum. It means that there is little or no barrier, and that the other is about the gap.", "The joined cell has rearranged, moving an atom of Ca in Ca₂Ge by 2.7 Å, and another search could end elsewhere.", "The crystals have begun to react or mix, and the values include that. These atoms have lost at least half of their shortest bonds to their own crystal, and are bonded to the other: 1 Ca of Ca₂Ge (from Ge to B)."]}, "run_times": ["structure search with the learned potential PET-MAD and D3 (240 atoms): 642 s on 16 vCPUs (AMD EPYC).", "r²SCAN+rVV10 potentials and edges of a bulk crystal in our DFT code (12 atoms): 6 s on 16 vCPUs (AMD EPYC).", "HSE06 band edges of a bulk crystal in our DFT code (12 atoms): 10 s on 16 vCPUs (AMD EPYC).", "r²SCAN+rVV10 relaxation of a slab in our DFT code, 7 runs (90 to 240 atoms): 151 to 1,306 s each on 16 vCPUs (Intel Xeon).", "r²SCAN+rVV10 single point of a slab in our DFT code, 3 runs (240 atoms): 439 to 749 s each on 60 vCPUs (AMD EPYC, Intel Xeon).", "r²SCAN+rVV10 single point of a slab in our DFT code, 4 runs (90 to 150 atoms): 112 to 230 s each on 16 vCPUs (Intel Xeon)."]}